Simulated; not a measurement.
{"formula": "La6MnBr10", "space_group": "P-1", "property": "altermagnetism and spin splitting", "method": {"name": "r²SCAN+rVV10", "program": "dft", "known_error": "Its classing of a given order agreed with a second analysis for all 137 antiferromagnets in our tests, so it is as sure as the calculated order and structure."}, "notes": ["The remaining notes are on the crystal's structure and ground state.", "Without a U, the gap in r²SCAN+rVV10 of a compound with moments on an open d shell can be several times too narrow.", "r²SCAN+rVV10 can choose the wrong magnetic order, or give one to a crystal that really has none."], "caution": "The crystal's structure or ground state is in some doubt; see the notes after the results.", "structure": {"cell": {"a": 7.826, "b": 9.194, "c": 9.424, "alpha": 109.44, "beta": 112.48, "gamma": 98.89}, "sites": [["La", "2i", 0.0836, 0.7183, 0.9609], ["La", "2i", 0.221, 0.0741, 0.8221], ["La", "2i", 0.3459, 0.1914, 0.3485], ["Mn", "1a", 0, 0, 0], ["Br", "2i", 0.0789, 0.2003, 0.5162], ["Br", "2i", 0.2287, 0.4241, 0.96], ["Br", "2i", 0.255, 0.5106, 0.385], ["Br", "2i", 0.3869, 0.7812, 0.8313], ["Br", "2i", 0.4573, 0.8733, 0.2987]], "relaxed_in": "r²SCAN+rVV10", "starting_structure": "a guess, made by putting other elements into another crystal's structure, and relaxing or resizing it with learned potentials"}, "values": {"is_altermagnet": false, "largest_spin_moment_within_a_sphere_μB": 3.25}, "ground_state": {"method": "r²SCAN+rVV10", "program": "dft", "energy_above_hull_meV_per_atom": 41, "magnetic_order": "antiferromagnetic"}, "notes_on_the_results": {"notes": ["In the calculated order, spins are parallel out to 7.83 Å, and opposed in all of the Mn–Mn pairs at 9.19 Å and in none at 9.42 Å. The real crystal's pattern can be another.", "It isn't an altermagnet, since a translation takes one spin's atoms to the other's, which makes the two spins' bands the same at every k-point. None of the orders that were searched is one.", "The remaining notes are on the crystal's structure and ground state.", "The crystal's relaxation moved far from the starting structure.", "The crystal's relaxation began in space group P1 with 17 atoms in the primitive cell, and ended within 0.03 Å of the higher symmetry of space group P-1."]}}